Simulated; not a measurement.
{"material": "ZrP", "structure_type": "space group Fm-3m", "space_group": "Fm-3m (225)", "method": "Plane-wave PAW DFT, on a perfect, fully ordered crystal. r²SCAN, PBEsol and RPBE each relaxed it at 0 K within its space group, and searched its primitive cell for a lower electronic or magnetic state. Each keeps its own lattice. The main method is r²SCAN, whose lattice and moments any further method takes, with no such search. Spin–orbit coupling is left out unless it's named. The values are thermal means at 295 K over the interpolated bands' Fermi surface, of both spins. ρλ is the resistivity times the mean free path if every state has the same path, and at equal specularity and reflection a lower one usually means that walls and grain boundaries cost less. Its mean is that of the mean conductivity. The ballistic conductance is per area of the named plane. Sheets are counted in the double-zone scheme where the space group sticks bands together. These values have no lab check of their own.", "conventional_cell_by_method": {"r²SCAN": {"a_A": 5.2914}, "PBEsol": {"a_A": 5.2346}, "RPBE": {"a_A": 5.3193}}, "primitive_cell_in_r²SCAN": {"vectors_A": [[0.0, 2.6457, 2.6457], [2.6457, 0.0, 2.6457], [2.6457, 2.6457, 0.0]], "fractional_sites": [["Zr", 0.0, 0.0, 0.0], ["P", 0.5, 0.5, 0.5]]}, "by_method": {"r²SCAN": {"rho_lambda_1e-16_ohm_m2": 9.5, "ballistic_conductance_1e15_S_m2": {"(001)": 0.698, "(110)": 0.794, "(111)": 0.837, "mean over all planes": 0.789}, "area_of_both_spins_per_A2": 32.2, "mean_speed_1e5_m_s": 8.68, "states_per_eV_and_atom": 0.456}, "PBEsol": {"rho_lambda_1e-16_ohm_m2": 9.44, "ballistic_conductance_1e15_S_m2": {"(001)": 0.696, "(110)": 0.799, "(111)": 0.847, "mean over all planes": 0.795}, "area_of_both_spins_per_A2": 32.4, "mean_speed_1e5_m_s": 8.39, "states_per_eV_and_atom": 0.455}, "RPBE": {"rho_lambda_1e-16_ohm_m2": 9.66, "ballistic_conductance_1e15_S_m2": {"(001)": 0.683, "(110)": 0.781, "(111)": 0.827, "mean over all planes": 0.776}, "area_of_both_spins_per_A2": 31.6, "mean_speed_1e5_m_s": 8.1, "states_per_eV_and_atom": 0.486}, "r²SCAN with spin–orbit coupling": {"rho_lambda_1e-16_ohm_m2": 9.52, "ballistic_conductance_1e15_S_m2": {"(001)": 0.697, "(110)": 0.793, "(111)": 0.835, "mean over all planes": 0.788}, "area_of_both_spins_per_A2": 32.1, "mean_speed_1e5_m_s": 8.67, "states_per_eV_and_atom": 0.455}, "LAK": {"rho_lambda_1e-16_ohm_m2": 9.51, "ballistic_conductance_1e15_S_m2": {"(001)": 0.697, "(110)": 0.794, "(111)": 0.837, "mean over all planes": 0.789}, "area_of_both_spins_per_A2": 32.1, "mean_speed_1e5_m_s": 8.84, "states_per_eV_and_atom": 0.447}, "TASK": {"rho_lambda_1e-16_ohm_m2": 9.41, "ballistic_conductance_1e15_S_m2": {"(001)": 0.71, "(110)": 0.803, "(111)": 0.842, "mean over all planes": 0.797}, "area_of_both_spins_per_A2": 32.5, "mean_speed_1e5_m_s": 9.34, "states_per_eV_and_atom": 0.43}, "HSE06": {"rho_lambda_1e-16_ohm_m2": 9.54, "ballistic_conductance_1e15_S_m2": {"(001)": 0.694, "(110)": 0.79, "(111)": 0.838, "mean over all planes": 0.786}, "area_of_both_spins_per_A2": 32.1, "mean_speed_1e5_m_s": 9.83, "states_per_eV_and_atom": 0.397}}, "mean_rho_lambda": {"range_across_methods_as_percent_of_their_mean": 2.7, "over_copper's_in_the_same_functional": {"r²SCAN": 1.45, "PBEsol": 1.45, "RPBE": 1.4, "r²SCAN with spin–orbit coupling": 1.45, "LAK": 1.44, "TASK": 1.43, "HSE06": 1.45}}, "sheets_in_r²SCAN_at_0_K_with_at_least_1_percent_of_the_area": [{"copies": 1, "form": "open", "percent_of_the_area": 86.0, "mean_speed_1e5_m_s": 9.2}, {"copies": 1, "form": "closed, around electrons", "percent_of_the_area": 10.0, "mean_speed_1e5_m_s": 4.56}, {"copies": 1, "form": "closed, around electrons", "percent_of_the_area": 2.6, "mean_speed_1e5_m_s": 6.48}, {"copies": 1, "form": "closed, around electrons", "percent_of_the_area": 1.1, "mean_speed_1e5_m_s": 9.79}], "percent_of_the_projected_states_within_0.1_eV_of_the_Fermi_level_in_r²SCAN": {"Zr s": 1, "Zr p": 1, "Zr d": 80, "P s": 1, "P p": 13, "P d": 4}, "run_times": ["r²SCAN relaxation of the crystal, with a search for lower electronic states, in the DFT code (2 atoms): 16 s on 32 vCPUs (AMD EPYC).", "PBEsol relaxation of the crystal, with a search for lower electronic states, in the DFT code (2 atoms): 43 s on 32 vCPUs (Intel Xeon).", "RPBE relaxation of the crystal, with a search for lower electronic states, in the DFT code (2 atoms): 32 s on 32 vCPUs (Intel Xeon).", "r²SCAN Fermi surface, in the DFT code (2 atoms): 8 s on 16 vCPUs (Intel Xeon Platinum 8488C).", "PBEsol Fermi surface, in the DFT code (2 atoms): 7 s on 16 vCPUs (Intel Xeon Platinum 8488C).", "RPBE Fermi surface, in the DFT code (2 atoms): 7 s on 16 vCPUs (Intel Xeon Platinum 8488C).", "r²SCAN with spin–orbit coupling Fermi surface, in the DFT code (2 atoms): 17 s on 16 vCPUs (Intel Xeon Platinum 8488C).", "LAK Fermi surface, in the DFT code (2 atoms): 7 s on 16 vCPUs (Intel Xeon Platinum 8488C).", "TASK Fermi surface, in the DFT code (2 atoms): 10 s on 16 vCPUs (Intel Xeon Platinum 8488C).", "HSE06 Fermi surface, in the DFT code (2 atoms): 13 s on 16 vCPUs (Intel Xeon Platinum 8488C)."]}